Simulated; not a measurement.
{"formula": "BaTa3Se6", "space_group": "P6_3/mcm", "property": "orbital make-up of the electronic states", "method": {"name": "r²SCAN+rVV10, with Löwdin's projections of the states", "program": "our DFT code", "known_error": "In our tests on 61 crystals, our DFT code and VASP agreed within 0.05 eV on a centre and 1 point on a share nine times in ten, but another choice of orbitals often changes a share by 10 to 60% of itself, and typically moves a centre by 0.1 eV, or by 0.3 for an early metal's d and 0.7 for a metal's p."}, "notes": ["Our DFT code projects the states on free atoms' orbitals, made orthogonal by Löwdin's method, and our own script averages over energy, so counts and shares are approximate.", "A shell's centre is the mean energy of the middle 80% of its filled states, over all its element's atoms, and its marks are the means around their 10% and 90% points. Its count includes its share of the bonds, so a formally empty shell has one too.", "Energies are from the Fermi level, and states are counted down to −17 eV. A shell may have gaps between its marks, so its centre is a mean and needn't be a level. Weight in a distant band can pull a mark far out, and the centre too.", "Densities of states are of both spins, and are converged to about 5%, except beside narrow peaks and in dips. Those at the Fermi level are averaged over about 0.1 eV, so beside a steep edge they take in its tail.", "The rest of the states lies in shells that aren't named, such as most elements' outer s, or in no orbital, as between the atoms. Most metals' empty p shells aren't projected on, so their neighbours' counts and shares take in part of that weight.", "The empty d shell of Ba is projected on for the shares, and not for the counts.", "The d shell of Ba is wide enough to take in part of the neighbours' states, so its weight at the Fermi level can be too high.", "These states are calculated without spin–orbit coupling, which would split Ba 5p, Se 4p and Ta 5d."], "values": {"filled_shells": {"Ba 5p": {"electrons_per_atom": 6.0, "centre_eV": -13.91, "lower_mark_eV": -14.6, "upper_mark_eV": -13.0}, "Ta 5d": {"electrons_per_atom": 4.0, "centre_eV": -2.76, "lower_mark_eV": null, "upper_mark_eV": -0.3}, "Se 4p": {"electrons_per_atom": 4.6, "centre_eV": -3.57, "lower_mark_eV": -5.6, "upper_mark_eV": -1.9}}, "states_at_the_fermi_level_per_eV_per_atom": 0.4, "mean_states_per_eV_per_atom_in_ranges_from_the_fermi_level": {"−1.5 to 0 eV": 0.34, "−0.3 to 0 eV": 0.58, "0 to 0.3 eV": 0.27, "0 to 1.5 eV": 0.068}, "shares_at_the_fermi_level_percent": {"Ta 5d": 75, "Se 4p": 14, "Ba 5d": 4, "the rest": 7}, "states_at_the_fermi_level_per_eV_per_atom_of_its_element": {"Ba 5d": 0.15, "Ta 5d": 1.0, "Se 4p": 0.093}}, "structure": {"cell": {"a": 6.023, "c": 16.471}, "sites": [["Ba", "2b", 0, 0, 0], ["Ta", "2a", 0, 0, 0.25], ["Ta", "4c", "1/3", "2/3", 0.25], ["Se", "12k", 0.3381, 0, 0.1499]], "relaxed_in": "r²SCAN+rVV10", "starting_structure": "a guess, made by putting other elements into another crystal's structure, and relaxing or resizing it with learned potentials"}, "ground_state": {"method": "r²SCAN+rVV10", "program": "our DFT code", "energy_above_hull_meV_per_atom": 0, "magnetic_order": "none"}, "notes_on_the_results": {"notes": ["Part of Ta 5d lies far down, among the s bands, which pull its lower mark down to −8.5 eV, so that isn't given as a value.", "Within 1.5 eV of the Fermi level the density of states, per eV and atom and averaged over about 0.1 eV, is highest (0.86) at −0.40 eV. It stays above half of that from −0.72 to −0.03 eV. Unaveraged, it is under 0.002, as in a gap or a very light band, from about +0.53 to +1.43 eV."]}, "run_times": {"this_property": ["Our DFT code, r²SCAN+rVV10 single point with density of states, 2 runs (20 atoms, 147 k-points, 676-point k-mesh for the density of states): 60 to 95 s each on 16 vCPUs (Intel Xeon).", "Of these, the runs added for the analysis of the shells (methods run: r²SCAN+rVV10) used 16 vCPU-minutes.", "Of these, the runs added for the analysis of the Fermi level (methods run: r²SCAN+rVV10) used 25 vCPU-minutes.", "A calculation may also rest on runs that weren't added for it."]}}